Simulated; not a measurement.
{"series": "Diffusion of V along grain boundaries of Ru (hcp)", "what_changes": "the boundary", "about": "These values are gathered from the members' own records, and the series may have further members that aren't given here. A pair of members is compared in the methods that have both. The methods disagree on it if two put it in opposite orders, each by more than any stated margin, and it's otherwise too close to tell if one is within that margin. Signs are counted likewise. A percentage is null where the mean size is within the margin. Agreement between methods doesn't show that they're right.", "quantities": [{"quantity": "activation energy in the easiest direction, in eV", "methods_and_checks": ["r²SCAN forms and saddles in the DFT code, from a learned potential's search, with the other methods as single points on those structures, scaled to their own lattices. They're at 0 K, with one defect in a small periodic cell. Each activation energy counts from the lowest state in its own cell, so a boundary that binds the mover can have a higher one than the crystal and still carry more. H, B, C, N and O were made to travel only as interstitials. This sort missed its lab check, of activation energies in metals. Differences between guests in one metal were off by 0.41 eV, or 148% of their measured size. Differences between metals' self-diffusion were off by 0.50 eV, or 54% of their measured size. Most guests' measurements are of the triple product, which includes segregation, and were compared with the route's top over the guest in the perfect crystal. The median of three of our higher-energy boundaries stood for a polycrystal. Each was taken in its easiest direction, though a real polycrystal needs the harder ones too."], "members": [{"member": "(10-11)[1-210] symmetric tilt boundary", "r²SCAN": 3.89, "PBEsol": 4.08, "RPBE": 3.6}, {"member": "(11-22)[1-100] symmetric tilt boundary", "r²SCAN": 3.51, "PBEsol": 3.72, "RPBE": 3.26}, {"member": "(10-12)[1-210] symmetric tilt boundary", "r²SCAN": 3.88, "PBEsol": 4.08, "RPBE": 3.63}, {"member": "(11-21)[1-100] symmetric tilt boundary", "r²SCAN": 3.21, "PBEsol": 3.43, "RPBE": 2.99}, {"member": "Σ7 (21-30)[0001] symmetric tilt boundary", "r²SCAN": 2.22, "PBEsol": 2.32, "RPBE": 2.1}], "agreement": {"margin": 0.05, "all methods": {"on_each_member's_sign": {"agree": 5, "disagree": 0}, "on_each_pair's_order": {"agree": 9, "disagree": 0, "too_close_to_tell": 1}}, "PBEsol against r²SCAN": {"on_each_member's_sign": {"agree": 5, "disagree": 0}, "on_each_pair's_order": {"agree": 9, "disagree": 0, "too_close_to_tell": 1}, "mean_difference": 0.184, "mean_absolute_difference_as_percent_of_the_mean_size": 5.5, "mean_absolute_difference_in_changes_between_members_as_percent_of_their_mean_size": 6.5}, "RPBE against r²SCAN": {"on_each_member's_sign": {"agree": 5, "disagree": 0}, "on_each_pair's_order": {"agree": 9, "disagree": 0, "too_close_to_tell": 1}, "mean_difference": -0.226, "mean_absolute_difference_as_percent_of_the_mean_size": 6.8, "mean_absolute_difference_in_changes_between_members_as_percent_of_their_mean_size": 9.2}}}, {"quantity": "segregation energy of the lowest state, in eV (negative where it's bound)", "methods_and_checks": ["r²SCAN forms and saddles in the DFT code, from a learned potential's search, with the other methods as single points on those structures, scaled to their own lattices. They're at 0 K, with one defect in a small periodic cell. Each activation energy counts from the lowest state in its own cell, so a boundary that binds the mover can have a higher one than the crystal and still carry more. H, B, C, N and O were made to travel only as interstitials. This sort missed its lab check, of activation energies in metals. Differences between guests in one metal were off by 0.41 eV, or 148% of their measured size. Differences between metals' self-diffusion were off by 0.50 eV, or 54% of their measured size. Most guests' measurements are of the triple product, which includes segregation, and were compared with the route's top over the guest in the perfect crystal. The median of three of our higher-energy boundaries stood for a polycrystal. Each was taken in its easiest direction, though a real polycrystal needs the harder ones too."], "members": [{"member": "(10-11)[1-210] symmetric tilt boundary", "r²SCAN": -0.2, "PBEsol": -0.19, "RPBE": -0.16}, {"member": "(11-22)[1-100] symmetric tilt boundary", "r²SCAN": -0.11, "PBEsol": -0.11, "RPBE": -0.09}, {"member": "(10-12)[1-210] symmetric tilt boundary", "r²SCAN": -0.42, "PBEsol": -0.42, "RPBE": -0.36}, {"member": "(11-21)[1-100] symmetric tilt boundary", "r²SCAN": -0.33, "PBEsol": -0.31, "RPBE": -0.28}, {"member": "Σ7 (21-30)[0001] symmetric tilt boundary", "r²SCAN": -0.48, "PBEsol": -0.47, "RPBE": -0.41}], "agreement": {"margin": 0.05, "all methods": {"on_each_member's_sign": {"agree": 5, "disagree": 0}, "on_each_pair's_order": {"agree": 9, "disagree": 0, "too_close_to_tell": 1}}, "PBEsol against r²SCAN": {"on_each_member's_sign": {"agree": 5, "disagree": 0}, "on_each_pair's_order": {"agree": 9, "disagree": 0, "too_close_to_tell": 1}, "mean_difference": 0.008, "mean_absolute_difference_as_percent_of_the_mean_size": 2.6, "mean_absolute_difference_in_changes_between_members_as_percent_of_their_mean_size": 5.2}, "RPBE against r²SCAN": {"on_each_member's_sign": {"agree": 5, "disagree": 0}, "on_each_pair's_order": {"agree": 9, "disagree": 0, "too_close_to_tell": 1}, "mean_difference": 0.048, "mean_absolute_difference_as_percent_of_the_mean_size": 15.6, "mean_absolute_difference_in_changes_between_members_as_percent_of_their_mean_size": 12.5}}}, {"quantity": "activation energy in the easiest direction less the perfect crystal's, in eV", "methods_and_checks": ["r²SCAN forms and saddles in the DFT code, from a learned potential's search, with the other methods as single points on those structures, scaled to their own lattices. They're at 0 K, with one defect in a small periodic cell. Each activation energy counts from the lowest state in its own cell, so a boundary that binds the mover can have a higher one than the crystal and still carry more. H, B, C, N and O were made to travel only as interstitials. This sort missed its lab check, of activation energies in metals. Differences between guests in one metal were off by 0.41 eV, or 148% of their measured size. Differences between metals' self-diffusion were off by 0.50 eV, or 54% of their measured size. Most guests' measurements are of the triple product, which includes segregation, and were compared with the route's top over the guest in the perfect crystal. The median of three of our higher-energy boundaries stood for a polycrystal. Each was taken in its easiest direction, though a real polycrystal needs the harder ones too."], "members": [{"member": "(10-11)[1-210] symmetric tilt boundary", "r²SCAN": -1.07, "PBEsol": -1.17, "RPBE": -1.04}, {"member": "(11-22)[1-100] symmetric tilt boundary", "r²SCAN": -1.44, "PBEsol": -1.53, "RPBE": -1.38}, {"member": "(10-12)[1-210] symmetric tilt boundary", "r²SCAN": -1.08, "PBEsol": -1.17, "RPBE": -1.01}, {"member": "(11-21)[1-100] symmetric tilt boundary", "r²SCAN": -1.75, "PBEsol": -1.82, "RPBE": -1.65}, {"member": "Σ7 (21-30)[0001] symmetric tilt boundary", "r²SCAN": -2.74, "PBEsol": -2.94, "RPBE": -2.54}], "agreement": {"margin": 0.05, "all methods": {"on_each_member's_sign": {"agree": 5, "disagree": 0}, "on_each_pair's_order": {"agree": 9, "disagree": 0, "too_close_to_tell": 1}}, "PBEsol against r²SCAN": {"on_each_member's_sign": {"agree": 5, "disagree": 0}, "on_each_pair's_order": {"agree": 9, "disagree": 0, "too_close_to_tell": 1}, "mean_difference": -0.11, "mean_absolute_difference_as_percent_of_the_mean_size": 6.8, "mean_absolute_difference_in_changes_between_members_as_percent_of_their_mean_size": 6.7}, "RPBE against r²SCAN": {"on_each_member's_sign": {"agree": 5, "disagree": 0}, "on_each_pair's_order": {"agree": 9, "disagree": 0, "too_close_to_tell": 1}, "mean_difference": 0.092, "mean_absolute_difference_as_percent_of_the_mean_size": 5.7, "mean_absolute_difference_in_changes_between_members_as_percent_of_their_mean_size": 9.5}}}, {"quantity": "activation energy of that mover's dilute flux in the easiest direction less the perfect crystal's, in eV (with the segregation energy counted)", "methods_and_checks": ["r²SCAN forms and saddles in the DFT code, from a learned potential's search, with the other methods as single points on those structures, scaled to their own lattices. They're at 0 K, with one defect in a small periodic cell. Each activation energy counts from the lowest state in its own cell, so a boundary that binds the mover can have a higher one than the crystal and still carry more. H, B, C, N and O were made to travel only as interstitials. This sort missed its lab check, of activation energies in metals. Differences between guests in one metal were off by 0.41 eV, or 148% of their measured size. Differences between metals' self-diffusion were off by 0.50 eV, or 54% of their measured size. Most guests' measurements are of the triple product, which includes segregation, and were compared with the route's top over the guest in the perfect crystal. The median of three of our higher-energy boundaries stood for a polycrystal. Each was taken in its easiest direction, though a real polycrystal needs the harder ones too."], "members": [{"member": "(10-11)[1-210] symmetric tilt boundary", "r²SCAN": -1.27, "PBEsol": -1.36, "RPBE": -1.21}, {"member": "(11-22)[1-100] symmetric tilt boundary", "r²SCAN": -1.55, "PBEsol": -1.63, "RPBE": -1.47}, {"member": "(10-12)[1-210] symmetric tilt boundary", "r²SCAN": -1.5, "PBEsol": -1.58, "RPBE": -1.37}, {"member": "(11-21)[1-100] symmetric tilt boundary", "r²SCAN": -2.08, "PBEsol": -2.13, "RPBE": -1.93}, {"member": "Σ7 (21-30)[0001] symmetric tilt boundary", "r²SCAN": -3.22, "PBEsol": -3.41, "RPBE": -2.95}], "agreement": {"margin": 0.05, "all methods": {"on_each_member's_sign": {"agree": 5, "disagree": 0}, "on_each_pair's_order": {"agree": 9, "disagree": 0, "too_close_to_tell": 1}}, "PBEsol against r²SCAN": {"on_each_member's_sign": {"agree": 5, "disagree": 0}, "on_each_pair's_order": {"agree": 9, "disagree": 0, "too_close_to_tell": 1}, "mean_difference": -0.098, "mean_absolute_difference_as_percent_of_the_mean_size": 5.1, "mean_absolute_difference_in_changes_between_members_as_percent_of_their_mean_size": 6.5}, "RPBE against r²SCAN": {"on_each_member's_sign": {"agree": 5, "disagree": 0}, "on_each_pair's_order": {"agree": 9, "disagree": 0, "too_close_to_tell": 1}, "mean_difference": 0.138, "mean_absolute_difference_as_percent_of_the_mean_size": 7.2, "mean_absolute_difference_in_changes_between_members_as_percent_of_their_mean_size": 10.9}}}]}